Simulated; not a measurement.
{"material": "Fdd2 Ag₂O₃(110) on P-3m1 AgBiS₂(0001)", "family": "junctions of semiconductors and insulators", "design": {"substrate": "AgBiS2", "film": "Ag2O3", "fit": 1}, "method": "Our DFT code. r²SCAN+rVV10 with PAW at 480 eV and a dipole correction, on two stoichiometric slabs that meet at one interface, in vacuum. A metal's slab is about 12 Å thick, and another's about 18 to 22 Å, or less in the densest crystals. The learned potential PET-MAD, with D3, thins the strained film, relaxes each slab's far face, and searches the placings of a few stored endings. It moves a magnetic metal, and some other magnets, only as a whole, and those thin as a usual metal does. For up to three pairs of endings, DFT then relaxes up to 6 Å on each side of the interface, with the rest of the film rigid, and the same atoms of each slab alone. The values are those of the pair with the highest work of separation less the cost of its two cuts, which is the potential's less what the bare slabs gain in DFT. Band edges are the unstrained bulk crystals' in HSE06, plus spin–orbit shifts from r²SCAN in VASP where an element is as heavy as Cu (in a magnet, only with Se, Br, Te or I). They are lined up by the atoms' potentials in each slab's middle, and followed to the interface along any field there. Where a metal's carriers enter r²SCAN's own bands, they are read just behind the relaxed atoms. The crystals were relaxed once beforehand in VASP's r²SCAN+rVV10, and PET-MAD ranked their faces.", "check_against_measurements": {"summary": "The valence offsets were compared with published measurements on 103 pairs, whatever face was measured, and the conduction offsets on 40, many of them derived from measured gaps. They were 0.91 and 0.93 eV off (root mean square). Half of the valence offsets were within 0.38 eV, but 19 missed by over 1 eV, and the worst by 3.9 eV. Sorted afterwards, those with a face that is said to be made neutral by a partly filled plane, or with a warning of a field, did no better than predicting no change, and those with a gap of over 6 eV were about 1.2 eV off. The work and the dipole are unchecked. About a fifth of the library was added after this comparison: most of its magnets, ordered alloys and semimetals, every crystal of over 24 atoms, and those with Pr, Nd or a noble gas.", "properties": {"valence offset": {"bar": "missed, with a mean error in a change of 0.92 eV, against a bar of 0.35 and 1.76 for predicting no change", "least_change_taken_as_resolved": "0.95 eV"}, "conduction offset": {"bar": "missed, with a mean error in a change of 0.70 eV, against a bar of 0.35 and 1.42 for predicting no change", "least_change_taken_as_resolved": "0.95 eV"}}}, "known_limit": "Our DFT code often warns that a k-mesh, which is shifted off Γ, lacks the crystal's symmetry. For 107 bulk crystals with that warning, the HSE06 gaps were within 0.1 eV of VASP's. Its effect on the slabs is untested.", "no_result": "The band edges of bulk AgBiS₂ couldn't be calculated, so no DFT was run on the interface. The electrons did not reach self-consistency.", "run_times": ["r²SCAN+rVV10 potentials and edges of a bulk crystal in our DFT code, 2 runs (10 to 12 atoms): 5 to 10 s each on 16 vCPUs (AMD EPYC, Intel Xeon).", "HSE06 band edges of a bulk crystal in our DFT code, 2 runs (10 to 12 atoms): 21 to 29 s each on 16 vCPUs (Intel Xeon).", "structure search with the learned potential PET-MAD and D3 (216 atoms): 540 s on 16 vCPUs (AMD EPYC)."]}